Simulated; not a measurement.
{"formula": "Y3AgSiS7", "space_group": "P6_3", "property": "elastic stiffness", "method": {"name": "r²SCAN, from the stresses under strains of about 1% with the atoms relaxed, at 0 K", "program": "dft", "known_error": "In our tests of r²SCAN on semiconductors and insulators without moments, the bulk modulus was typically 6% from the measured one (167 crystals), and the shear modulus 4%, mostly too high (57)."}, "notes": ["The constants are the independent ones, in Voigt's notation, with x along a and y in the plane of a and b.", "The first three moduli are a polycrystal's, as Hill's means of Reuss's and Voigt's bounds, and they give the sound speeds and the Debye temperature. The hydrostatic bulk modulus is a single crystal's, in the limit of zero pressure. The minimum conductivity is Cahill's estimate of what vibrations alone would carry in the same solid fully disordered, at high temperature, and isn't the crystal's.", "An elastically stable crystal can still have unstable vibrations.", "The remaining notes are on the crystal's structure and ground state.", "r²SCAN puts Cu's and Ag's filled d levels too high, so such a compound's gap is typically 0.6 to 1.1 eV too narrow, and can close."], "values": {"bulk_modulus_GPa": 72.5, "shear_modulus_GPa": 35.3, "young_modulus_GPa": 91.2, "poisson_ratio": 0.29, "elastically_stable": true, "elastic_constants_GPa": {"C11": 120, "C12": 41.3, "C13": 55.3, "C33": 109, "C44": 36.9}, "density_g_per_cm3": 4.2, "hydrostatic_bulk_modulus_GPa": 72.5, "bulk_modulus_bounds_GPa": [72.5, 72.5], "shear_modulus_bounds_GPa": [35.0, 35.7], "universal_anisotropy_index": 0.11, "bulk_over_shear_modulus": 2.05, "young_moduli_along_x_y_z_GPa": [89.8, 89.8, 71.0], "linear_compressibilities_along_x_y_z_per_TPa": [4.69, 4.69, 4.41], "longitudinal_sound_speed_km_per_s": 5.33, "transverse_sound_speed_km_per_s": 2.9, "mean_sound_speed_km_per_s": 3.24, "debye_temperature_K": 351, "minimum_lattice_thermal_conductivity_W_per_m_K": 0.82}, "structure": {"cell": {"a": 10.05, "c": 5.665}, "sites": [["Ag", "2a", 0, 0, 0], ["Y", "6c", 0.1284, 0.361, 0.431], ["Si", "2b", "1/3", "2/3", 0.8389], ["S", "2b", "1/3", "2/3", 0.2097], ["S", "6c", 0.0994, 0.2731, 0.9568], ["S", "6c", 0.1106, 0.5865, 0.689]], "relaxed_in": "r²SCAN", "starting_structure": "a guess, made by putting other elements into another crystal's structure, and relaxing or resizing it with learned potentials"}, "ground_state": {"method": "r²SCAN", "program": "dft", "energy_above_hull_meV_per_atom": 11, "magnetic_order": "none"}, "run_times": {"this_property": ["r²SCAN relaxation in a fixed cell for the elastic constants, 5 runs (24 atoms, 45 k-points): from 17 s (4 steps) to 51 s (5 steps) on 16 vCPUs (AMD EPYC), summing to 2.8 min."]}}